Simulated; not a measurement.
{"material": "amorphous Si₇₃La₁₄Al₁₃ oxide", "family": "silicate, aluminate and oxynitride glasses", "design": {"Al": 13, "Mg": 0, "Sr": 0, "La": 14, "Y": 0, "Sc": 0, "Ta": 0, "Ti": 0, "nitrogen": 0}, "nominal_atomic_percent": {"Si": 25.48, "La": 4.89, "Al": 4.54, "O": 65.1}, "method": "One small cell of this glass, which a learned potential quenched from the melt. r²SCAN in the DFT code relaxed the atoms without spin, in a cell whose volume the potential had set, and HSE06 was run on the result. A gap lies between a cell's highest filled and lowest empty levels at Γ, so tail and defect states count. The formation energy is from the elements' crystals and O₂ and N₂ molecules, with no correction. The quench is many orders of magnitude faster than any real melt's, and the glass has no hydrogen or pores, so a deposited film may be denser or lighter. This composition may crystallise or unmix when it is really melted.", "check_against_measurements": "None of these values has been checked against measurements.", "atoms_in_the_cell": {"Al": 3, "La": 3, "O": 51, "Si": 21}, "shows_crystalline_order": false, "formation_energy_ev_per_atom": -3.048, "r2scan_gap_ev": 4.464, "hse06_gap_ev": 6.087, "relaxation": {"converged": true, "steps": 7, "energy_change_ev": -0.087, "largest_force_left_ev_per_angstrom": 0.052}, "structure_from_the_learned_potential": {"cubic_cell_side_angstrom": 10.48, "positions_angstrom": {"Al": [[6.576, 6.378, 5.541], [1.444, 4.831, 6.206], [9.162, 5.868, 7.261]], "La": [[9.084, 6.452, 3.271], [3.177, 1.698, 6.338], [0.721, 3.855, 0.973]], "O": [[8.66, 5.123, 8.785], [3.354, 9.498, 9.454], [4.328, 9.25, 2.327], [9.431, 1.919, 7.358], [1.534, 6.205, 5.153], [1.921, 4.871, 10.022], [8.323, 6.27, 5.741], [10.159, 9.884, 7.537], [0.755, 8.615, 9.508], [2.606, 4.705, 7.484], [6.062, 7.99, 5.93], [4.719, 1.146, 8.78], [8.929, 3.108, 0.179], [3.762, 5.996, 3.683], [6.046, 9.38, 8.866], [5.115, 6.188, 1.415], [6.902, 9.859, 3.015], [8.542, 8.426, 8.996], [2.762, 7.049, 8.768], [5.094, 2.642, 0.373], [4.991, 10.091, 4.705], [9.095, 8.544, 2.49], [2.66, 0.914, 4.251], [6.435, 5.982, 3.757], [5.022, 3.912, 2.689], [4.454, 5.214, 9.488], [2.971, 2.351, 1.917], [0.701, 2.041, 2.884], [1.493, 1.368, 7.896], [1.963, 10.329, 1.926], [3.493, 7.953, 5.457], [2.081, 8.017, 3.305], [9.295, 5.47, 0.957], [8.628, 0.612, 1.393], [5.226, 1.287, 2.637], [6.832, 4.685, 0.202], [2.524, 7.967, 0.814], [0.105, 4.521, 3.205], [9.932, 0.971, 9.665], [5.125, 2.691, 6.064], [10.165, 4.446, 6.67], [9.567, 2.659, 4.835], [7.179, 1.377, 9.799], [4.267, 9.805, 7.037], [6.368, 7.006, 9.684], [5.765, 5.244, 6.551], [7.657, 3.511, 6.358], [6.08, 3.332, 8.423], [1.599, 3.399, 5.139], [10.275, 7.153, 7.535], [7.224, 8.989, 0.668]], "Si": [[2.943, 5.429, 8.907], [8.064, 9.619, 1.905], [6.092, 3.704, 6.824], [4.607, 10.014, 8.61], [2.319, 8.263, 9.722], [2.705, 7.005, 4.42], [9.188, 3.11, 6.34], [5.107, 5.526, 2.902], [5.355, 10.237, 3.143], [10.466, 0.902, 8.105], [4.763, 8.881, 5.765], [8.403, 4.71, 10.306], [8.635, 1.476, 0.012], [2.74, 8.895, 2.108], [5.643, 5.764, 10.409], [10.06, 8.491, 8.377], [4.615, 2.569, 1.898], [2.129, 1.201, 2.798], [5.792, 2.172, 9.477], [0.399, 3.175, 4.054], [7.082, 8.437, 9.66]]}}, "structure_relaxed_by_dft": {"cubic_cell_side_angstrom": 10.48, "positions_angstrom": {"Al": [[6.578, 6.375, 5.57], [1.459, 4.831, 6.225], [9.159, 5.861, 7.252]], "La": [[9.047, 6.442, 3.27], [3.205, 1.644, 6.296], [0.697, 3.868, 0.98]], "O": [[8.649, 5.135, 8.788], [3.334, 9.518, 9.46], [4.282, 9.278, 2.378], [9.456, 1.912, 7.321], [1.562, 6.208, 5.175], [1.941, 4.884, 10.075], [8.33, 6.272, 5.721], [10.174, 9.871, 7.503], [0.744, 8.634, 9.502], [2.603, 4.731, 7.523], [6.091, 8.0, 5.937], [4.728, 1.121, 8.749], [8.926, 3.081, 0.138], [3.75, 6.012, 3.651], [6.03, 9.349, 8.875], [5.16, 6.223, 1.42], [6.877, 9.847, 2.995], [8.547, 8.427, 8.967], [2.752, 7.062, 8.8], [5.089, 2.592, 0.364], [5.018, 10.116, 4.74], [9.073, 8.535, 2.515], [2.661, 0.898, 4.219], [6.416, 5.971, 3.781], [4.989, 3.926, 2.662], [4.451, 5.225, 9.511], [2.964, 2.344, 1.892], [0.712, 2.088, 2.887], [1.504, 1.352, 7.874], [1.915, 10.34, 1.916], [3.534, 7.948, 5.428], [2.056, 8.03, 3.319], [9.279, 5.437, 0.948], [8.631, 0.588, 1.371], [5.213, 1.298, 2.661], [6.826, 4.672, 0.225], [2.511, 7.985, 0.829], [0.164, 4.566, 3.214], [9.915, 0.933, 9.624], [5.115, 2.737, 6.076], [10.178, 4.456, 6.665], [9.557, 2.719, 4.804], [7.173, 1.334, 9.789], [4.247, 9.766, 7.044], [6.411, 6.969, 9.652], [5.786, 5.265, 6.618], [7.672, 3.546, 6.386], [6.092, 3.316, 8.444], [1.613, 3.395, 5.159], [10.278, 7.144, 7.537], [7.242, 8.948, 0.664]], "Si": [[2.935, 5.447, 8.941], [8.049, 9.608, 1.901], [6.101, 3.712, 6.848], [4.601, 9.99, 8.605], [2.301, 8.289, 9.736], [2.713, 7.016, 4.414], [9.195, 3.118, 6.329], [5.102, 5.539, 2.897], [5.336, 10.251, 3.167], [0.003, 0.892, 8.068], [4.793, 8.884, 5.772], [8.388, 4.68, 10.298], [8.635, 1.447, 10.464], [2.704, 8.921, 2.126], [5.659, 5.77, 10.416], [10.064, 8.494, 8.355], [4.6, 2.564, 1.894], [2.112, 1.213, 2.79], [5.793, 2.13, 9.465], [0.42, 3.212, 4.064], [7.096, 8.421, 9.648]]}}, "run_times": ["a learned potential's quench at 7 K/ps in LAMMPS, 4 melts to a run, 4 runs (401 atoms): 4,134 to 4,188 s each on 4 vCPUs (AMD EPYC).", "a learned potential's quench of 6 small cells in LAMMPS (80 atoms): 247 s on 4 vCPUs (AMD EPYC).", "r²SCAN relaxation, 6 runs (78 to 83 atoms): 33 to 47 s each on 16 vCPUs (AMD EPYC, Intel Xeon).", "r²SCAN single point, 6 runs (78 to 83 atoms): 6 to 10 s each on 16 vCPUs (AMD EPYC, Intel Xeon).", "HSE06 single point, 6 runs (78 to 83 atoms): 12 to 26 s each on 16 vCPUs (AMD EPYC, Intel Xeon)."]}